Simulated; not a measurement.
{"material": "P6₃/mmc Zr(10-11) on Pnma SnSe(100)", "family": "metals on semiconductors and insulators", "design": {"substrate": "SnSe", "film": "Zr", "fit": 1}, "method": "One abrupt interface between two stoichiometric slabs in vacuum, at 0 K, with the film strained to the substrate. Indices are on the axes of each space group's standard setting. Each crystal was relaxed beforehand in r²SCAN+rVV10 in VASP. The learned potential PET-MAD ranked its faces and endings, and with D3 chose the arrangement, and but for magnetic metals and some other magnets set the film's thinning and inner displacements and each slab's far face, which DFT holds as they are. r²SCAN+rVV10 in our DFT code (PAW, 480 eV, dipole correction) relaxed up to 6 Å on each side of the interface, and the same atoms of each slab alone, for up to three pairs of endings. The values are those of the pair with the highest work of separation less the cost of its two cuts, which is the potential's less what the bare slabs gain in DFT. Band edges are those of the unstrained bulk crystals in HSE06, plus any spin–orbit shift from r²SCAN in VASP, lined up by the atoms' potentials in each slab's middle, and followed to the interface along any field there.", "check_against_measurements": {"summary": "The barriers were compared with published measurements on 249 pairs, whatever face was measured and with a pair's two barriers related by its measured gap, and were 0.45 eV off for electrons and 0.53 for holes (root mean square), with the largest misses on wide gaps. Their differences between two substrates under one metal beat predicting none, though for electrons only narrowly without the gaps of over 5 eV, but those between two metals on one substrate didn't: they were 0.44 eV off against 0.38, though 70% of those measured at 0.2 eV or more had the right sign. The works were compared with those of 62 pairs, mostly from liquid drops on ceramics or glass and then raised by 28% (the median by which the solid metals' calculated surface energies exceed their liquids' measured surface tensions), and were 0.76 J/m² too high on average, most of all on nitrides, SiC and diamond, and their differences were worse than predicting none (1.04 against 0.54 J/m²). The dipole is unchecked. Where two metals' barriers were calculated to differ by 0.65 eV or more, the measured difference was typically a third of that, so a ranking of metals is the calculation's, and may not hold in real contacts. The 25 electron barriers that were calculated at 0.6 eV or less, with 1.5 eV or more for holes, were 0.5 eV too low on average. About a fifth of the library was added after this comparison: most of its magnets, ordered alloys and semimetals, every crystal of over 24 atoms, and those with Pr, Nd or a noble gas. Eleven electron barriers with those metals, seven of them Cr's, were then 0.77 eV off, or 0.43 without Cr on BN, which was 2.2 eV too low. Three more were stopped unfinished.", "properties": {"electron barrier": {"bar": "missed, with an error in a change of substrate of 0.63 eV, against a bar of 0.40 and 1.31 for predicting no change", "least_change_taken_as_resolved": "0.65 eV"}, "hole barrier": {"bar": "missed, with an error in a change of substrate of 0.80 eV, against a bar of 0.40 and 1.71 for predicting no change", "least_change_taken_as_resolved": "0.8 eV"}}, "failed": {"a barrier's change between two metals on one substrate": "an error of 0.44 eV, against a bar of 0.40 and 0.38 for predicting no change", "work of separation": "an error in a change of 1.04 J/m², against a bar of 0.45 and 0.54 for predicting no change"}}, "known_limit": "Against measurements of liquid metals on crystals with a gap, this method's works of separation did worse than predicting no change. They are those of ideal, clean faces, and can be many times the measured ones, above all on diamond, SiC and nitrides.", "warnings": ["Nothing tests how far the two crystals would react in time, or whether this interface could be grown. Other faces, endings or oxygen contents can give very different values."], "caution": "Some of these results are doubtful; see the notes after them.", "substrate": {"formula": "SnSe", "space_group": "Pnma", "lattice_lengths_A": [11.486, 4.112, 4.608], "face": "(100)", "cells_in_the_ending": 1, "outer_planes_before_relaxing": "Sn, Se at 0.3 Å, Se at 2.7 Å", "on_the_relaxed_bare_face": "each element's outermost atom lies at a depth of 0.0 Å for Sn and 0.3 Å for Se", "hse06_gap_eV": 0.98, "r2scan_rvv10_gap_without_spin_orbit_coupling_eV": 0.84, "spin_orbit_coupling_included": true, "bare_ionisation_energy_eV": 4.73, "bare_electron_affinity_eV": 3.75}, "film": {"formula": "Zr", "space_group": "P6_3/mmc", "lattice_lengths_A": [3.236, 3.236, 5.14], "face": "(10-11)", "cells_in_the_ending": 1, "outer_planes_before_relaxing": "Zr, Zr at 0.4 Å, Zr at 2.5 Å, Zr at 2.9 Å", "note": "The lattice lengths are the unstrained crystal's, and the bare levels the strained film's.", "bare_work_function_eV": 3.99}, "fit": "3 cells of Zr(10-11) on 3 of SnSe(100), with [11-2-3] along [011], in 56.8 Å² and 78 atoms; the film is strained by +3.6% and −3.5% in the plane and −0.3% along its normal", "values": {"electron_barrier_eV": 0.28, "hole_barrier_eV": 0.7, "work_of_separation_J_per_m2": 2.65, "shortest_distance_across_A": 2.6, "interface_dipole_eV": -0.04}, "standard_errors": {}, "definitions": {"electron_barrier_eV": "The substrate's conduction edge less the Fermi level.", "hole_barrier_eV": "The Fermi level less the substrate's valence edge.", "work_of_separation_J_per_m2": "The energy to part the interface into two relaxed slabs, with the film still strained.", "shortest_distance_across_A": "The shortest distance between an atom of the substrate and one of the film.", "interface_dipole_eV": "How far joining raises the film's levels against the substrate's, from where a common vacuum level puts them."}, "search": ["the learned potential PET-MAD, with D3's dispersion, relaxed 32 placings, and has a work of separation of 2.78 J/m² for this one", "SnSe ends, before relaxing and in one cell of its face, in Sn, Se at 0.3 Å, Se at 2.7 Å", "Zr ends, before relaxing and in one cell of its face, in Zr, Zr at 0.4 Å, Zr at 2.5 Å, Zr at 2.9 Å"], "other_endings": [], "bonding": "shortest distance across 2.60 Å (Zr–Se, the film's atom first); contacts within 1.17 times their covalent radii and 0.7 Å of both atoms' shortest: Zr–Se 21.1 per nm² at 2.60–3.10 Å, Zr–Sn 12.3 per nm² at 2.90–3.27 Å", "structure": {"cell_A": [[4.112, 4.608, 0.0], [-8.224, 4.608, 0.0], [0.0, 0.0, 46.08]], "symbols": "Sn Se Se Sn Sn Se Se Sn Sn Se Se Sn Sn Se Se Sn Sn Se Se Sn Sn Se Se Sn Sn Se Se Sn Sn Se Se Sn Sn Se Se Sn Sn Se Se Sn Sn Se Se Sn Sn Se Se Sn Zr Zr Zr Zr Zr Zr Zr Zr Zr Zr Zr Zr Zr Zr Zr Zr Zr Zr Zr Zr Zr Zr Zr Zr Zr Zr Zr Zr Zr Zr", "substrate_atoms": 48, "positions_from_the_learned_potential_A": [[-5.16, 4.13, 6.91], [-3.1, 6.88, 7.21], [-5.16, 4.58, 9.61], [-3.1, 6.42, 9.91], [-1.03, 7.48, 12.67], [-3.08, 4.7, 13.01], [-1.03, 7.0, 15.4], [-3.08, 5.17, 15.73], [-5.14, 4.04, 18.41], [-3.08, 6.82, 18.75], [-5.14, 4.52, 21.14], [-3.08, 6.35, 21.47], [-5.01, 3.18, 23.83], [-3.03, 4.85, 24.4], [-4.68, 3.27, 27.55], [-4.44, 6.53, 26.79], [3.07, 4.13, 6.91], [1.01, 2.27, 7.21], [3.07, 4.58, 9.61], [1.01, 1.81, 9.91], [-5.14, 7.48, 12.67], [-7.2, 4.7, 13.01], [-5.14, 7.0, 15.4], [-7.2, 5.17, 15.73], [3.08, 4.04, 18.41], [1.03, 2.22, 18.75], [3.08, 4.52, 21.14], [1.03, 1.74, 21.47], [-5.22, 7.54, 23.99], [-7.17, 4.86, 24.48], [1.41, 3.23, 27.61], [-7.53, 4.78, 27.11], [-1.04, 4.13, 6.91], [-3.1, 2.27, 7.21], [-1.05, 4.58, 9.61], [-3.1, 1.81, 9.91], [-1.03, 2.87, 12.67], [1.03, 4.7, 13.01], [-1.03, 2.39, 15.4], [1.03, 5.17, 15.73], [-1.03, 4.04, 18.41], [-3.08, 2.22, 18.75], [-1.03, 4.52, 21.14], [-3.08, 1.74, 21.47], [-1.1, 2.98, 24.08], [0.98, 4.66, 24.47], [-1.56, 4.63, 27.62], [-2.01, 1.71, 26.82], [1.2, 1.85, 39.17], [2.59, 4.82, 38.88], [0.43, 3.86, 36.92], [-2.3, 2.17, 36.52], [2.41, 4.38, 34.42], [-0.26, 2.66, 34.06], [-2.32, 1.78, 31.85], [1.72, 3.15, 31.76], [-0.37, 2.5, 29.44], [0.36, 5.55, 29.14], [-1.55, 3.39, 39.17], [-0.16, 6.36, 38.88], [-2.31, 5.4, 36.92], [-5.05, 3.71, 36.52], [-0.33, 5.92, 34.42], [-3.0, 4.19, 34.06], [-5.16, 3.32, 31.87], [-0.99, 4.74, 31.72], [-3.13, 3.96, 29.6], [-2.47, 7.03, 29.11], [-4.29, 4.93, 39.17], [-2.9, 7.9, 38.88], [-5.05, 6.94, 36.92], [0.44, 0.64, 36.52], [-3.07, 7.45, 34.42], [-5.75, 5.73, 34.06], [-7.81, 4.91, 31.91], [-3.81, 6.26, 31.67], [-5.78, 5.56, 29.32], [3.13, 4.09, 29.36]], "relaxed_positions_A": [[-5.16, 4.13, 6.91], [-3.1, 6.88, 7.21], [-5.16, 4.58, 9.61], [-3.1, 6.42, 9.91], [-1.03, 7.48, 12.67], [-3.08, 4.7, 13.01], [-1.03, 7.0, 15.4], [-3.08, 5.17, 15.73], [-5.14, 4.04, 18.41], [-3.08, 6.82, 18.75], [-5.14, 4.52, 21.14], [-3.08, 6.35, 21.47], [-4.99, 3.15, 23.75], [-3.04, 4.82, 24.38], [-4.69, 3.26, 27.56], [-4.5, 6.5, 26.8], [3.07, 4.13, 6.91], [1.01, 2.27, 7.21], [3.07, 4.58, 9.61], [1.01, 1.81, 9.91], [-5.14, 7.48, 12.67], [-7.2, 4.7, 13.01], [-5.14, 7.0, 15.4], [-7.2, 5.17, 15.73], [3.08, 4.04, 18.41], [1.03, 2.22, 18.75], [3.08, 4.52, 21.14], [1.03, 1.74, 21.47], [-5.19, 7.51, 24.02], [-7.18, 4.77, 24.45], [1.39, 3.22, 27.67], [-7.48, 4.78, 27.09], [-1.04, 4.13, 6.91], [-3.1, 2.27, 7.21], [-1.05, 4.58, 9.61], [-3.1, 1.81, 9.91], [-1.03, 2.87, 12.67], [1.03, 4.7, 13.01], [-1.03, 2.39, 15.4], [1.03, 5.17, 15.73], [-1.03, 4.04, 18.41], [-3.08, 2.22, 18.75], [-1.03, 4.52, 21.14], [-3.08, 1.74, 21.47], [-1.09, 2.93, 24.15], [1.0, 4.65, 24.51], [-1.55, 4.67, 27.59], [-2.01, 1.66, 26.81], [1.18, 1.86, 39.21], [2.57, 4.83, 38.92], [0.42, 3.87, 36.96], [-2.32, 2.18, 36.56], [2.39, 4.39, 34.46], [-0.28, 2.66, 34.1], [-2.38, 1.78, 31.91], [1.73, 3.15, 31.78], [-0.39, 2.5, 29.48], [0.38, 5.56, 29.16], [-1.56, 3.4, 39.21], [-0.17, 6.37, 38.92], [-2.32, 5.41, 36.96], [-5.06, 3.72, 36.56], [-0.35, 5.92, 34.46], [-3.02, 4.2, 34.1], [-5.19, 3.3, 31.94], [-0.99, 4.71, 31.75], [-3.11, 3.98, 29.59], [-2.47, 7.0, 29.13], [-4.3, 4.93, 39.21], [-2.91, 7.9, 38.92], [-5.07, 6.94, 36.96], [0.42, 0.64, 36.56], [-3.09, 7.46, 34.46], [-5.76, 5.74, 34.1], [-7.84, 4.88, 31.95], [-3.83, 6.19, 31.71], [-5.78, 5.54, 29.35], [3.18, 4.09, 29.35]], "largest_force_eV_per_A": 0.022}, "notes_on_the_results": {"warnings": ["The joined cell has rearranged, moving an atom of Se in SnSe by 2.4 Å, and another search could end elsewhere."]}, "run_times": ["structure search with the learned potential PET-MAD and D3 (78 atoms): 127 s on 16 vCPUs (AMD EPYC).", "r²SCAN+rVV10 potentials and edges of a bulk crystal in our DFT code (8 atoms): 18 s on 16 vCPUs (AMD EPYC).", "HSE06 band edges of a bulk crystal in our DFT code (8 atoms): 15 s on 16 vCPUs (AMD EPYC).", "r²SCAN+rVV10 relaxation of a slab in our DFT code, 3 runs (30 to 78 atoms): 66 to 261 s each on 16 vCPUs (Intel Xeon).", "r²SCAN+rVV10 single point of a slab in our DFT code, 3 runs (30 to 78 atoms): 40 to 301 s each on 16 vCPUs (Intel Xeon)."]}